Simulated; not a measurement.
{"formula": "BaZnSi3O8", "space_group": "P-1", "property": "lattice thermal conductivity", "of": {"temperature_K": 300}, "method": {"name": "the phonons' Boltzmann equation with three-phonon, four-phonon and isotope scattering, and wave-like tunnelling between branches, on forces from r²SCAN", "program": "The DFT code, phono3py 4.13 and FourPhonon 1.3, with our own scripts for the force constants", "known_error": "In our test of r²SCAN near 300 K on 44 crystals that are bonded in three dimensions, it lay typically 13% above single crystals' measured values and 50% above polycrystals', and one in ten was off by a factor of 2."}, "notes": ["The crystal is taken as perfectly ordered, and any mixing of its elements on one kind of site, as in a solid solution, would usually lower the conductivity, and greatly if their masses differ widely.", "The conductivity is a mean over directions, for the perfect lattice as it is at 0 K, whether or not that survives to this temperature.", "The force constants were fitted to the forces in 142 randomly displaced supercells, with Born charges found by perturbation theory with r²SCAN.", "The strongest bonds set the cubic forces' share, which says little of a loosely held atom.", "The carriers' medians are weighted by the heat that each mode carries, and that of the free path needn't be the product of the other two. These medians follow whichever modes still carry the heat, so more scattering can raise them.", "Branches are counted from the lowest at each wavevector.", "The phonons' mesh has 245 wavevectors, and a listed mode's share of the heat is that of all its equivalent wavevectors together. The modes nearest Γ also stand for the longer waves that the mesh misses, so their shares, and those of the lowest frequencies, depend on the mesh. The four-phonon rates are sampled at random, so the lifetime and share of a mode that is scattered mostly that way can be far off.", "Tunnelling between branches is in the conductivity, and is left out of the shares of the heat and of the medians.", "An element's sites are numbered in the order in which the structure lists them.", "Wavevectors q are in the reciprocal axes of the conventional cell.", "The remaining notes are on the crystal's structure and ground state.", "The gap in r²SCAN is typically 20 to 30% too narrow, by our tests."], "values": {"conductivity_W_per_m_K": 1.6, "conductivity_by_axis_W_per_m_K": {"a": 1.4, "b": 2.2, "c": 1.4}, "principal_conductivities_W_per_m_K": [1.2, 1.5, 2.2], "isotopically_pure_conductivity_W_per_m_K": 1.6, "conductivity_in_100_nm_grains_W_per_m_K": 1.4, "conductivity_by_axis_within_one_100_nm_grain_W_per_m_K": {"a": 1.2, "b": 1.9, "c": 1.2}, "frequency_below_which_heat_is_carried_in_100_nm_grains_cm-1": {"50%": 57, "90%": 353}, "percent_of_heat_by_the_lowest_three_branches_in_100_nm_grains": 51, "lattice_thermal_diffusivity_mm2_per_s": 0.86, "isochoric_heat_capacity_MJ_per_m3_K": 1.9, "heat_carriers": {"median_free_path_nm": 16, "median_speed_km_per_s": 2.4, "median_lifetime_ps": 5.8, "percent_of_heat_capacity_that_carries_half_the_heat": 0.55}, "frequency_below_which_heat_is_carried_cm-1": {"50%": 43, "90%": 265}, "percent_of_heat_by_frequency_cm-1": {"0 to 50": 56, "50 to 100": 18, "100 to 150": 9, "150 to 200": 4, "200 to 250": 2, "250 to 300": 1, "300 to 350": 1, "350 to 400": 2, "400 to 450": 1, "over 450": 5}, "percent_of_heat_by_branch": {"1": 23, "2": 31, "3": 8, "4": 5, "5": 2, "6": 2, "7 to 78": 30}, "modes_that_carry_the_most_heat": [{"branch": 2, "at": "q = (1/7, 0, 0)", "equivalent_wavevectors": 2, "frequency_cm-1": 23, "speed_km_per_s": 3.8, "lifetime_ps": 30, "percent_of_heat": 5.1}, {"branch": 2, "at": "q = (0, 1/7, 0)", "equivalent_wavevectors": 2, "frequency_cm-1": 23, "speed_km_per_s": 3.1, "lifetime_ps": 42, "percent_of_heat": 4.7}, {"branch": 2, "at": "q = (1/7, −1/7, 0)", "equivalent_wavevectors": 2, "frequency_cm-1": 30, "speed_km_per_s": 3.7, "lifetime_ps": 21, "percent_of_heat": 3.5}, {"branch": 1, "at": "q = (0, 0, 1/5)", "equivalent_wavevectors": 2, "frequency_cm-1": 22, "speed_km_per_s": 2.3, "lifetime_ps": 37, "percent_of_heat": 2.7}, {"branch": 1, "at": "q = (1/7, −1/7, 0)", "equivalent_wavevectors": 2, "frequency_cm-1": 22, "speed_km_per_s": 2.9, "lifetime_ps": 26, "percent_of_heat": 2.7}, {"branch": 2, "at": "q = (1/7, 0, −1/5)", "equivalent_wavevectors": 2, "frequency_cm-1": 32, "speed_km_per_s": 3.2, "lifetime_ps": 18, "percent_of_heat": 2.7}, {"branch": 1, "at": "q = (0, 1/7, −1/5)", "equivalent_wavevectors": 2, "frequency_cm-1": 22, "speed_km_per_s": 2.6, "lifetime_ps": 24, "percent_of_heat": 2.5}, {"branch": 2, "at": "q = (1/7, 1/7, −1/5)", "equivalent_wavevectors": 2, "frequency_cm-1": 36, "speed_km_per_s": 3.9, "lifetime_ps": 13, "percent_of_heat": 2.5}], "heat_capacity_weighted_anharmonic_linewidth_percent_of_frequency": 3.8, "cubic_forces_at_classical_thermal_displacements_percent_of_harmonic": 14, "four_phonon_percent_of_heat_carrying_phonons_scattering": 24, "tunnelling_percent_of_conductivity": 26}, "structure": {"cell": {"a": 7.306, "b": 7.583, "c": 8.189, "alpha": 113.33, "beta": 103.96, "gamma": 102.53}, "sites": [["Ba", "2i", 0.1301, 0.2878, 0.2592], ["Zn", "2i", 0.2136, 0.8201, 0.2044], ["Si", "2i", 0.2491, 0.1846, 0.8364], ["Si", "2i", 0.3314, 0.5842, 0.8291], ["Si", "2i", 0.366, 0.8063, 0.5907], ["O", "2i", 0.0424, 0.1288, 0.8703], ["O", "2i", 0.1993, 0.6743, 0.9442], ["O", "2i", 0.2553, 0.6948, 0.3632], ["O", "2i", 0.2701, 0.3357, 0.7408], ["O", "2i", 0.2688, 0.9724, 0.6996], ["O", "2i", 0.29, 0.6122, 0.6365], ["O", "2i", 0.3942, 0.1037, 0.3266], ["O", "2i", 0.4261, 0.3061, 0.0499]], "relaxed_in": "r²SCAN", "starting_structure": "a guess, made by putting other elements into another crystal's structure, and relaxing or resizing it with learned potentials"}, "ground_state": {"method": "r²SCAN", "program": "dft", "energy_above_hull_meV_per_atom": 0, "magnetic_order": "none"}, "notes_on_the_results": {"notes": ["The direction of the lowest principal value lies 27° from c.", "The conductivity would be 30% higher without four-phonon scattering, and unchanged in the relaxation-time approximation.", "Our own correction for the longest sound waves, which phono3py's mesh samples poorly, gives 13% of the conductivity.", "The grains' walls are taken to scatter every phonon. The conductivity in grains includes 0.42 W/(m K) of tunnelling, which was calculated again with the walls' scattering added to the modes' widths. The values by axis within one grain include tunnelling.", "Tunnelling isn't calculated again for the mean values without four-phonon scattering and with one isotope of each element, but is held at 0.42 W/(m K).", "By the fitted force constants, the lowest optical mode at Γ is 50 cm⁻¹, with 57% of its kinetic energy on Ba and 28% on O; and the lowest mode of the waves that double the cell, at q = (1/2, 0, 1/2), is 37 cm⁻¹, with 53% of its kinetic energy on Ba, 33% on O (13% on O5) and 12% on Si. Under 40 cm⁻¹ the fit can be off by tens of cm⁻¹, and can hide a weak instability. A mode can be low because its atoms are heavy, so these shares needn't show which atom is held most loosely.", "A separate calculation of its harmonic spectrum, by frozen waves, found no imaginary mode at its own wavevectors."]}, "run_times": {"this_property": ["Drawing of randomly displaced supercells: 4 s on 4 vCPUs (AMD EPYC).", "r²SCAN single point, 144 runs: from 4 s (78 atoms, 4 k-points) to 52 s (130 atoms, 2×2×2 k-mesh) on 16 vCPUs, summing to 30 min.", "r²SCAN single point, 2 runs (78 atoms, 2 k-points): 19 s each on 4 vCPUs (Intel Xeon).", "r²SCAN DFPT permittivity and Born charges with their ground state (26 atoms, 36 k-points, further k-points of its own for the field's response): 14 s on 16 vCPUs (AMD EPYC).", "phono3py and FourPhonon, phonon Boltzmann transport with three-phonon scattering and randomly sampled four-phonon processes, after a fit of force constants to given forces (26 atoms, 245 three-phonon q-points): 26 min on 16 vCPUs (AMD EPYC).", "Together these used 15 vCPU-hours."]}}